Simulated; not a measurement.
{"material": "Pm-3m BaZrO₃(100) on Pnma Ca₂Si(100)", "family": "junctions of semiconductors and insulators", "design": {"substrate": "Ca2Si", "film": "BaZrO3", "fit": 1}, "method": "One abrupt interface between two stoichiometric slabs in vacuum, at 0 K, with the film strained to the substrate. Indices are on the axes of each space group's standard setting. Each crystal was relaxed beforehand in r²SCAN+rVV10 in VASP. The learned potential PET-MAD ranked its faces and endings, and with D3 chose the arrangement, and but for magnetic metals and some other magnets set the film's thinning and inner displacements and each slab's far face, which DFT holds as they are. r²SCAN+rVV10 in our DFT code (PAW, 480 eV, dipole correction) relaxed up to 6 Å on each side of the interface, and the same atoms of each slab alone, for up to three pairs of endings. The values are those of the pair with the highest work of separation less the cost of its two cuts, which is the potential's less what the bare slabs gain in DFT. Band edges are those of the unstrained bulk crystals in HSE06, plus any spin–orbit shift from r²SCAN in VASP, lined up by the atoms' potentials in each slab's middle, and followed to the interface along any field there.", "check_against_measurements": {"summary": "The valence offsets were compared with published measurements on 103 pairs, whatever face was measured, and the conduction offsets on 40, many of them derived from measured gaps. They were 0.91 and 0.93 eV off (root mean square). Half of the valence offsets were within 0.38 eV, but 19 missed by over 1 eV, and the worst by 3.9 eV. Sorted afterwards, those with a face that is said to be made neutral by a partly filled plane, or with a warning of a field, did no better than predicting no change, and those with a gap of over 6 eV were about 1.2 eV off. The work and the dipole are unchecked. About a fifth of the library was added after this comparison: most of its magnets, ordered alloys and semimetals, every crystal of over 24 atoms, and those with Pr, Nd or a noble gas.", "properties": {"valence offset": {"bar": "missed, with a mean error in a change of 0.92 eV, against a bar of 0.35 and 1.76 for predicting no change", "least_change_taken_as_resolved": "0.95 eV"}, "conduction offset": {"bar": "missed, with a mean error in a change of 0.70 eV, against a bar of 0.35 and 1.42 for predicting no change", "least_change_taken_as_resolved": "0.95 eV"}}}, "warnings": ["Nothing tests how far the two crystals would react in time, or whether this interface could be grown. Other faces, endings or oxygen contents can give very different values."], "caution": "Some of these results are doubtful; see the notes after them.", "substrate": {"formula": "Ca2Si", "space_group": "Pnma", "lattice_lengths_A": [7.59, 4.809, 8.998], "face": "(100)", "cells_in_the_ending": 1, "outer_planes_before_relaxing": "Ca, Ca at 1.0 Å, Si₂ at 1.8 Å, Ca at 2.5 Å (the cut goes through a plane of Ca₂, and leaves it partly filled, with Ca)", "on_the_relaxed_bare_face": "each element's outermost atom lies at a depth of 0.0 Å for Ca and 1.1 Å for Si", "hse06_gap_eV": 0.68, "r2scan_rvv10_gap_without_spin_orbit_coupling_eV": 0.5, "spin_orbit_coupling_included": false, "bare_ionisation_energy_eV": 2.46, "bare_electron_affinity_eV": 1.78}, "film": {"formula": "BaZrO3", "space_group": "Pm-3m", "lattice_lengths_A": [4.195, 4.195, 4.195], "face": "(100)", "cells_in_the_ending": 1, "outer_planes_before_relaxing": "ZrO₂, BaO at 2.1 Å", "on_the_relaxed_bare_face": "each element's outermost atom lies at a depth of 0.0 Å for O, 0.2 Å for Zr and 2.1 Å for Ba", "note": "The lattice lengths are the unstrained crystal's, and the bare levels the strained film's.", "hse06_gap_eV": 4.68, "r2scan_rvv10_gap_without_spin_orbit_coupling_eV": 3.74, "spin_orbit_coupling_included": true, "bare_ionisation_energy_eV": 6.57, "bare_electron_affinity_eV": 1.89}, "fit": "5 cells of BaZrO₃(100) on 2 of Ca₂Si(100), with [02-1] along [001], in 86.5 Å² and 197 atoms; the film is strained by +2.5% and −4.1% in the plane and +0.7% along its normal", "values": {"valence_offset_eV": -4.09, "conduction_offset_eV": -0.09, "work_of_separation_J_per_m2": 1.78, "shortest_distance_across_A": 2.36, "interface_dipole_eV": 0.02, "alignment": "between types I and II, as the two conduction edges are nearly level"}, "standard_errors": {}, "definitions": {"valence_offset_eV": "The film's valence edge less the substrate's.", "conduction_offset_eV": "The film's conduction edge less the substrate's.", "work_of_separation_J_per_m2": "The energy to part the interface into two relaxed slabs, with the film still strained.", "shortest_distance_across_A": "The shortest distance between an atom of the substrate and one of the film.", "interface_dipole_eV": "How far joining raises the film's levels against the substrate's, from where a common vacuum level puts them."}, "search": ["the learned potential PET-MAD, with D3's dispersion, relaxed 32 placings of 2 pairs of endings, and has a work of separation of 1.94 J/m² for this one", "Ca₂Si ends, before relaxing and in one cell of its face, in Ca, Ca at 1.0 Å, Si₂ at 1.8 Å, Ca at 2.5 Å (the cut goes through a plane of Ca₂, and leaves it partly filled, with Ca)", "BaZrO₃ ends, before relaxing and in one cell of its face, in ZrO₂, BaO at 2.1 Å"], "other_endings": ["in the same DFT with BaZrO₃ ending in BaO, ZrO₂ at 2.1 Å, which ranks 0.63 J/m² behind: valence offset −3.84 eV, conduction offset +0.17 eV, dipole −1.54 eV and work of separation 1.14 J/m², with a bare ionisation energy of 4.75 eV for BaZrO₃ and O–Ca nearest across (its joined cell's furthest atom, of Ca, moved 3.08 Å; less sure, for a rearranged joined cell)"], "bonding": "shortest distance across 2.36 Å (O–Ca, the film's atom first); contacts within 1.17 times their covalent radii and 0.7 Å of both atoms' shortest: O–Ca 15.0 per nm² at 2.36–2.65 Å, Zr–Si 3.5 per nm² at 2.78–3.11 Å, Zr–Ca 1.2 per nm² at 3.15 Å", "structure": {"cell_A": [[0.0, 8.998, 0.0], [-9.618, 0.0, 0.0], [0.0, 0.0, 56.0]], "symbols": "Ca Ca Si Si Ca Ca Ca Ca Si Si Ca Ca Ca Ca Si Si Ca Ca Ca Ca Si Si Ca Ca Ca Ca Si Si Ca Ca Ca Ca Si Si Ca Ca Ca Ca Si Si Ca Ca Ca Ca Si Si Ca Ca Ca Ca Si Si Ca Ca Ca Ca Si Si Ca Ca Ca Ca Si Si Ca Ca Ca Ca Si Si Ca Ca Ba O Zr O O Ba O Zr O O Ba O Zr O O Ba O Zr O O Ba O Zr O O Ba O Zr O O Ba O Zr O O Ba O Zr O O Ba O Zr O O Ba O Zr O O Ba O Zr O O Ba O Zr O O Ba O Zr O O Ba O Zr O O Ba O Zr O O Ba O Zr O O Ba O Zr O O Ba O Zr O O Ba O Zr O O Ba O Zr O O Ba O Zr O O Ba O Zr O O Ba O Zr O O Ba O Zr O O Ba O Zr O O", "substrate_atoms": 72, "positions_from_the_learned_potential_A": [[-3.61, 7.29, 6.89], [-3.61, 3.65, 7.36], [-1.2, 5.55, 8.0], [-3.61, 0.95, 8.42], [-1.2, 8.47, 9.06], [-1.2, 2.9, 9.94], [-3.6, 6.11, 10.3], [-3.61, 0.68, 11.38], [-1.2, 8.06, 12.04], [-3.61, 3.56, 12.09], [-1.2, 5.18, 12.79], [-1.2, 1.61, 13.82], [-3.61, 7.39, 14.11], [-3.61, 3.82, 15.14], [-1.2, 5.44, 15.84], [-3.61, 0.94, 15.88], [-1.2, 8.32, 16.59], [-1.2, 2.89, 17.61], [-3.61, 6.11, 17.9], [-3.61, 0.68, 18.93], [-1.2, 8.06, 19.63], [-3.61, 3.56, 19.68], [-1.2, 5.18, 20.38], [-1.2, 1.61, 21.41], [-3.61, 7.39, 21.7], [-3.61, 3.82, 22.73], [-1.2, 5.44, 23.43], [-3.6, 0.96, 23.37], [-1.31, 8.29, 24.25], [-1.37, 2.81, 25.21], [-3.92, 6.06, 25.67], [-3.65, 0.46, 27.64], [-1.05, 8.13, 27.18], [-3.6, 3.43, 27.23], [-1.49, 5.29, 28.06], [-0.49, 1.9, 28.77], [-8.42, 7.29, 6.89], [-8.42, 3.65, 7.36], [-6.01, 5.55, 8.0], [-8.42, 0.95, 8.42], [-6.01, 8.47, 9.06], [-6.01, 2.9, 9.94], [-8.41, 6.11, 10.3], [-8.42, 0.68, 11.38], [-6.01, 8.06, 12.04], [-8.42, 3.56, 12.09], [-6.01, 5.18, 12.79], [-6.01, 1.61, 13.82], [-8.42, 7.39, 14.11], [-8.42, 3.82, 15.14], [-6.01, 5.44, 15.84], [-8.42, 0.94, 15.88], [-6.01, 8.32, 16.59], [-6.01, 2.89, 17.61], [-8.42, 6.11, 17.9], [-8.42, 0.68, 18.93], [-6.01, 8.06, 19.63], [-8.42, 3.56, 19.68], [-6.01, 5.18, 20.38], [-6.01, 1.61, 21.41], [-8.42, 7.39, 21.7], [-8.42, 3.82, 22.73], [-6.01, 5.44, 23.43], [-8.4, 0.88, 23.39], [-5.92, 8.34, 24.13], [-5.82, 2.85, 25.18], [-8.34, 6.09, 25.45], [-8.26, 0.71, 26.3], [-6.02, 7.84, 27.12], [-8.63, 3.65, 27.02], [-8.19, 7.26, 28.84], [-6.21, 3.8, 28.65], [-0.4, 1.94, 48.98], [-7.14, 1.04, 49.11], [-7.13, 1.04, 47.06], [-8.12, 2.83, 47.02], [-9.07, 0.13, 47.05], [-0.4, 1.94, 44.88], [-7.14, 1.04, 44.9], [-7.14, 1.04, 42.8], [-8.1, 2.84, 42.8], [-9.06, 0.14, 42.8], [-0.4, 1.94, 40.69], [-7.14, 1.04, 40.69], [-7.14, 1.04, 38.58], [-8.1, 2.84, 38.58], [-9.06, 0.14, 38.58], [-0.4, 1.94, 36.47], [-7.14, 1.04, 36.47], [-7.13, 1.05, 34.41], [-8.14, 2.82, 34.33], [-9.07, 0.13, 34.34], [-0.43, 1.89, 32.35], [-7.14, 1.06, 32.27], [-7.07, 0.97, 30.27], [-8.16, 2.72, 30.25], [-9.09, 0.14, 30.1], [-6.17, 3.74, 48.98], [-3.3, 2.84, 49.11], [-3.29, 2.84, 47.06], [-4.27, 4.63, 47.02], [-5.22, 1.93, 47.05], [-6.17, 3.74, 44.88], [-3.29, 2.84, 44.9], [-3.29, 2.84, 42.8], [-4.25, 4.64, 42.8], [-5.21, 1.94, 42.8], [-6.18, 3.74, 40.69], [-3.29, 2.84, 40.69], [-3.29, 2.84, 38.58], [-4.25, 4.64, 38.58], [-5.21, 1.94, 38.58], [-6.18, 3.74, 36.47], [-3.29, 2.84, 36.47], [-3.28, 2.85, 34.37], [-4.26, 4.64, 34.32], [-5.22, 1.94, 34.34], [-6.11, 3.76, 32.33], [-3.28, 2.83, 32.2], [-3.36, 2.94, 30.0], [-4.52, 4.63, 30.28], [-5.3, 1.97, 30.1], [-8.09, 7.34, 48.98], [-5.22, 6.44, 49.11], [-5.21, 6.44, 47.06], [-6.2, 8.23, 47.02], [-7.14, 5.53, 47.05], [-8.1, 7.34, 44.88], [-5.21, 6.44, 44.9], [-5.21, 6.44, 42.8], [-6.18, 8.24, 42.8], [-7.14, 5.54, 42.8], [-8.1, 7.34, 40.69], [-5.21, 6.44, 40.69], [-5.21, 6.44, 38.58], [-6.18, 8.24, 38.58], [-7.14, 5.54, 38.58], [-8.1, 7.34, 36.47], [-5.21, 6.44, 36.47], [-5.21, 6.45, 34.38], [-6.2, 8.23, 34.34], [-7.15, 5.53, 34.34], [-8.13, 7.34, 32.41], [-5.19, 6.45, 32.25], [-5.16, 6.55, 30.15], [-6.48, 8.07, 30.49], [-7.17, 5.47, 30.06], [-4.24, 0.15, 48.98], [-1.37, 8.23, 49.11], [-1.36, 8.24, 47.06], [-2.35, 1.03, 47.02], [-3.29, 7.33, 47.05], [-4.25, 0.14, 44.88], [-1.37, 8.24, 44.9], [-1.37, 8.24, 42.8], [-2.33, 1.04, 42.8], [-3.29, 7.34, 42.8], [-4.25, 0.14, 40.69], [-1.37, 8.24, 40.69], [-1.37, 8.24, 38.58], [-2.33, 1.04, 38.58], [-3.29, 7.34, 38.58], [-4.25, 0.14, 36.47], [-1.37, 8.24, 36.47], [-1.38, 8.23, 34.39], [-2.34, 1.03, 34.3], [-3.3, 7.35, 34.34], [-4.19, 0.18, 32.28], [-1.37, 8.25, 32.2], [-1.44, 8.19, 30.05], [-2.42, 1.04, 29.87], [-3.31, 7.32, 30.22], [-2.32, 5.54, 48.98], [-9.07, 4.64, 49.11], [-9.06, 4.64, 47.06], [-0.43, 6.43, 47.02], [-1.37, 3.73, 47.05], [-2.33, 5.54, 44.88], [-9.06, 4.64, 44.9], [-9.06, 4.64, 42.8], [-0.4, 6.44, 42.8], [-1.37, 3.74, 42.8], [-2.33, 5.54, 40.69], [-9.06, 4.64, 40.69], [-9.06, 4.64, 38.58], [-0.4, 6.44, 38.58], [-1.37, 3.74, 38.58], [-2.33, 5.54, 36.47], [-9.06, 4.64, 36.47], [-9.07, 4.63, 34.43], [-0.44, 6.42, 34.32], [-1.37, 3.73, 34.35], [-2.36, 5.53, 32.27], [-9.09, 4.64, 32.28], [-9.0, 4.55, 30.29], [-0.41, 6.34, 30.02], [-1.36, 3.72, 30.05]], "relaxed_positions_A": [[-3.61, 7.29, 6.89], [-3.61, 3.65, 7.36], [-1.2, 5.55, 8.0], [-3.61, 0.95, 8.42], [-1.2, 8.47, 9.06], [-1.2, 2.9, 9.94], [-3.6, 6.11, 10.3], [-3.61, 0.68, 11.38], [-1.2, 8.06, 12.04], [-3.61, 3.56, 12.09], [-1.2, 5.18, 12.79], [-1.2, 1.61, 13.82], [-3.61, 7.39, 14.11], [-3.61, 3.82, 15.14], [-1.2, 5.44, 15.84], [-3.61, 0.94, 15.88], [-1.2, 8.32, 16.59], [-1.2, 2.89, 17.61], [-3.61, 6.11, 17.9], [-3.61, 0.68, 18.93], [-1.2, 8.06, 19.63], [-3.61, 3.56, 19.68], [-1.2, 5.18, 20.38], [-1.2, 1.61, 21.41], [-3.61, 7.39, 21.7], [-3.61, 3.82, 22.73], [-1.2, 5.44, 23.43], [-3.61, 0.96, 23.54], [-1.25, 8.29, 24.25], [-1.29, 2.8, 25.19], [-3.78, 5.98, 25.58], [-3.69, 0.41, 27.07], [-1.06, 8.13, 27.21], [-3.52, 3.33, 27.23], [-1.55, 5.31, 28.12], [-0.61, 1.92, 28.77], [-8.42, 7.29, 6.89], [-8.42, 3.65, 7.36], [-6.01, 5.55, 8.0], [-8.42, 0.95, 8.42], [-6.01, 8.47, 9.06], [-6.01, 2.9, 9.94], [-8.41, 6.11, 10.3], [-8.42, 0.68, 11.38], [-6.01, 8.06, 12.04], [-8.42, 3.56, 12.09], [-6.01, 5.18, 12.79], [-6.01, 1.61, 13.82], [-8.42, 7.39, 14.11], [-8.42, 3.82, 15.14], [-6.01, 5.44, 15.84], [-8.42, 0.94, 15.88], [-6.01, 8.32, 16.59], [-6.01, 2.89, 17.61], [-8.42, 6.11, 17.9], [-8.42, 0.68, 18.93], [-6.01, 8.06, 19.63], [-8.42, 3.56, 19.68], [-6.01, 5.18, 20.38], [-6.01, 1.61, 21.41], [-8.42, 7.39, 21.7], [-8.42, 3.82, 22.73], [-6.01, 5.44, 23.43], [-8.37, 0.91, 23.48], [-5.93, 8.28, 24.18], [-5.89, 2.91, 25.13], [-8.33, 6.04, 25.49], [-8.2, 0.67, 26.41], [-5.9, 7.47, 27.22], [-8.6, 3.62, 27.14], [-8.21, 7.27, 28.88], [-6.09, 4.05, 28.53], [-0.43, 1.99, 49.02], [-7.18, 1.08, 49.15], [-7.17, 1.08, 47.1], [-8.16, 2.87, 47.06], [-9.1, 0.17, 47.1], [-0.44, 1.98, 44.92], [-7.18, 1.08, 44.94], [-7.18, 1.08, 42.85], [-8.14, 2.88, 42.85], [-9.1, 0.18, 42.85], [-0.44, 1.98, 40.73], [-7.18, 1.08, 40.73], [-7.18, 1.08, 38.62], [-8.14, 2.88, 38.62], [-9.1, 0.18, 38.62], [-0.44, 1.98, 36.51], [-7.18, 1.08, 36.51], [-7.16, 1.09, 34.43], [-8.17, 2.87, 34.41], [-9.1, 0.18, 34.4], [-0.53, 1.93, 32.37], [-7.12, 1.1, 32.33], [-7.15, 1.07, 30.3], [-8.38, 2.7, 30.51], [-9.1, 0.14, 30.08], [-6.2, 3.79, 49.02], [-3.34, 2.88, 49.15], [-3.33, 2.88, 47.1], [-4.31, 4.67, 47.06], [-5.26, 1.97, 47.1], [-6.21, 3.78, 44.92], [-3.33, 2.88, 44.94], [-3.33, 2.88, 42.85], [-4.29, 4.68, 42.85], [-5.25, 1.98, 42.85], [-6.21, 3.78, 40.73], [-3.33, 2.88, 40.73], [-3.33, 2.88, 38.62], [-4.29, 4.68, 38.62], [-5.25, 1.98, 38.62], [-6.21, 3.78, 36.51], [-3.33, 2.88, 36.51], [-3.33, 2.89, 34.38], [-4.3, 4.68, 34.41], [-5.25, 1.98, 34.42], [-6.12, 3.82, 32.32], [-3.36, 2.91, 32.26], [-3.41, 2.94, 29.98], [-4.49, 4.73, 30.24], [-5.4, 2.11, 30.15], [-8.13, 7.38, 49.02], [-5.26, 6.48, 49.15], [-5.25, 6.48, 47.1], [-6.24, 8.27, 47.06], [-7.18, 5.57, 47.1], [-8.13, 7.38, 44.92], [-5.25, 6.48, 44.94], [-5.25, 6.48, 42.85], [-6.21, 8.28, 42.85], [-7.18, 5.58, 42.85], [-8.14, 7.38, 40.73], [-5.25, 6.48, 40.73], [-5.25, 6.48, 38.62], [-6.21, 8.28, 38.62], [-7.18, 5.58, 38.62], [-8.14, 7.38, 36.51], [-5.25, 6.48, 36.51], [-5.25, 6.49, 34.38], [-6.25, 8.27, 34.44], [-7.19, 5.57, 34.4], [-8.15, 7.38, 32.42], [-5.26, 6.5, 32.29], [-5.19, 6.65, 30.13], [-6.5, 8.17, 30.52], [-7.21, 5.48, 30.15], [-4.28, 0.19, 49.02], [-1.41, 8.28, 49.15], [-1.4, 8.28, 47.1], [-2.39, 1.07, 47.06], [-3.33, 7.37, 47.1], [-4.29, 0.18, 44.92], [-1.41, 8.28, 44.94], [-1.4, 8.28, 42.85], [-2.37, 1.08, 42.85], [-3.33, 7.38, 42.85], [-4.29, 0.18, 40.73], [-1.4, 8.28, 40.73], [-1.4, 8.28, 38.62], [-2.37, 1.08, 38.62], [-3.33, 7.38, 38.62], [-4.29, 0.18, 36.51], [-1.4, 8.28, 36.51], [-1.41, 8.26, 34.39], [-2.39, 1.06, 34.37], [-3.33, 7.38, 34.38], [-4.24, 0.23, 32.29], [-1.33, 8.24, 32.26], [-1.47, 8.22, 30.07], [-2.36, 1.11, 30.12], [-3.33, 7.39, 30.35], [-2.36, 5.59, 49.02], [-9.11, 4.68, 49.15], [-9.1, 4.68, 47.1], [-0.47, 6.47, 47.06], [-1.41, 3.77, 47.1], [-2.36, 5.58, 44.92], [-9.1, 4.68, 44.94], [-9.1, 4.68, 42.85], [-0.44, 6.48, 42.85], [-1.4, 3.78, 42.85], [-2.37, 5.58, 40.73], [-9.1, 4.68, 40.73], [-9.1, 4.68, 38.62], [-0.44, 6.48, 38.62], [-1.4, 3.78, 38.62], [-2.37, 5.58, 36.51], [-9.1, 4.68, 36.51], [-9.11, 4.67, 34.44], [-0.47, 6.46, 34.46], [-1.41, 3.76, 34.42], [-2.4, 5.56, 32.25], [-9.19, 4.74, 32.33], [-9.04, 4.57, 30.32], [-0.44, 6.37, 30.04], [-1.44, 3.8, 30.07]], "largest_force_eV_per_A": 0.041}, "notes_on_the_results": {"warnings": ["Ca₂Si's bare levels, and so the dipole, are those of its partly filled plane, and may be far from a real surface's. So may the line-up, where the crystals hardly bond.", "The joined cell has rearranged, moving an atom of Ca in Ca₂Si by 3.2 Å, and another search could end elsewhere."]}, "run_times": ["structure search with the learned potential PET-MAD and D3 (197 atoms): 438 s on 16 vCPUs (Intel Xeon).", "r²SCAN+rVV10 potentials and edges of a bulk crystal in our DFT code, 2 runs (5 to 12 atoms): 5 to 7 s each on 16 vCPUs (AMD EPYC).", "HSE06 band edges of a bulk crystal in our DFT code, 2 runs (5 to 12 atoms): 5 to 19 s each on 16 vCPUs (AMD EPYC, Intel Xeon).", "r²SCAN+rVV10 relaxation of a slab in our DFT code (197 atoms): 3,826 s on 16 vCPUs (AMD EPYC).", "r²SCAN+rVV10 single point of a slab in our DFT code (197 atoms): 3,131 s on 16 vCPUs (AMD EPYC).", "r²SCAN+rVV10 relaxation of a slab in our DFT code, 4 runs (72 to 197 atoms): 34 to 834 s each on 16 vCPUs (AMD EPYC).", "r²SCAN+rVV10 single point of a slab in our DFT code, 4 runs (72 to 197 atoms): 36 to 432 s each on 16 vCPUs (AMD EPYC, Intel Xeon)."]}